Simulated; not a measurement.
{"material": "P4mm BaTiO₃(100) on Fm-3m GeTe(110)", "family": "junctions of semiconductors and insulators", "design": {"substrate": "GeTe Fm-3m", "film": "BaTiO3", "fit": 1}, "method": "One abrupt interface between two stoichiometric slabs in vacuum, at 0 K, with the film strained to the substrate. Indices are on the axes of each space group's standard setting. Each crystal was relaxed beforehand in r²SCAN+rVV10 in VASP. The learned potential PET-MAD ranked its faces and endings, and with D3 chose the arrangement, and but for magnetic metals and some other magnets set the film's thinning and inner displacements and each slab's far face, which DFT holds as they are. r²SCAN+rVV10 in our DFT code (PAW, 480 eV, dipole correction) relaxed up to 6 Å on each side of the interface, and the same atoms of each slab alone, for up to three pairs of endings. The values are those of the pair with the highest work of separation less the cost of its two cuts, which is the potential's less what the bare slabs gain in DFT. Band edges are those of the unstrained bulk crystals in HSE06, plus any spin–orbit shift from r²SCAN in VASP, lined up by the atoms' potentials in each slab's middle, and followed to the interface along any field there.", "check_against_measurements": {"summary": "The valence offsets were compared with published measurements on 103 pairs, whatever face was measured, and the conduction offsets on 40, many of them derived from measured gaps. They were 0.91 and 0.93 eV off (root mean square). Half of the valence offsets were within 0.38 eV, but 19 missed by over 1 eV, and the worst by 3.9 eV. Sorted afterwards, those with a face that is said to be made neutral by a partly filled plane, or with a warning of a field, did no better than predicting no change, and those with a gap of over 6 eV were about 1.2 eV off. The work and the dipole are unchecked. About a fifth of the library was added after this comparison: most of its magnets, ordered alloys and semimetals, every crystal of over 24 atoms, and those with Pr, Nd or a noble gas.", "properties": {"valence offset": {"bar": "missed, with a mean error in a change of 0.92 eV, against a bar of 0.35 and 1.76 for predicting no change", "least_change_taken_as_resolved": "0.95 eV"}, "conduction offset": {"bar": "missed, with a mean error in a change of 0.70 eV, against a bar of 0.35 and 1.42 for predicting no change", "least_change_taken_as_resolved": "0.95 eV"}}}, "known_limit": "Our DFT code often warns that a k-mesh, which is shifted off Γ, lacks the crystal's symmetry. For 107 bulk crystals with that warning, the HSE06 gaps were within 0.1 eV of VASP's. Its effect on the slabs is untested.", "warnings": ["Spin–orbit coupling may close or invert GeTe's gap, which these edges don't allow for, so they may be out by a few tenths of an eV.", "Nothing tests how far the two crystals would react in time, or whether this interface could be grown. Other faces, endings or oxygen contents can give very different values."], "caution": "Some of these results are doubtful; see the notes after them.", "substrate": {"formula": "GeTe", "space_group": "Fm-3m", "lattice_lengths_A": [5.945, 5.945, 5.945], "face": "(110)", "cells_in_the_ending": 1, "outer_planes_before_relaxing": "GeTe, GeTe at 2.1 Å", "on_the_relaxed_bare_face": "each element's outermost atom lies at a depth of 0.0 Å for Te and 0.3 Å for Ge", "hse06_gap_eV": 0.28, "r2scan_rvv10_gap_without_spin_orbit_coupling_eV": 0.12, "spin_orbit_coupling_included": true, "bare_ionisation_energy_eV": 4.58, "bare_electron_affinity_eV": 4.3}, "film": {"formula": "BaTiO3", "space_group": "P4mm", "lattice_lengths_A": [3.976, 3.976, 4.038], "face": "(100)", "cells_in_the_ending": 1, "outer_planes_before_relaxing": "TiO₂, BaO at 2.0 Å", "on_the_relaxed_bare_face": "each element's outermost atom lies at a depth of 0.0 Å for O, 0.1 Å for Ti and 1.9 Å for Ba", "note": "The lattice lengths are the unstrained crystal's, and the bare levels the strained film's.", "hse06_gap_eV": 3.28, "r2scan_rvv10_gap_without_spin_orbit_coupling_eV": 2.21, "spin_orbit_coupling_included": true, "bare_ionisation_energy_eV": 7.44, "bare_electron_affinity_eV": 4.15}, "fit": "3 cells of BaTiO₃(100) on 2 of GeTe(110), with [001] along [1-10], in 50.0 Å² and 119 atoms; the film is strained by +4.1% and −0.3% in the plane and −0.8% along its normal", "values": {"valence_offset_eV": -3.37, "conduction_offset_eV": -0.37, "work_of_separation_J_per_m2": 0.63, "shortest_distance_across_A": 1.88, "interface_dipole_eV": -0.51, "alignment": "a broken gap (type III), with the lower conduction edge in BaTiO₃ and the higher valence edge in GeTe"}, "standard_errors": {"work_of_separation_J_per_m2": 0.01, "valence_offset_eV": 0.27, "conduction_offset_eV": 0.27, "interface_dipole_eV": 1.55, "shortest_distance_across_A": 0.02}, "definitions": {"valence_offset_eV": "The film's valence edge less the substrate's.", "conduction_offset_eV": "The film's conduction edge less the substrate's.", "work_of_separation_J_per_m2": "The energy to part the interface into two relaxed slabs, with the film still strained.", "shortest_distance_across_A": "The shortest distance between an atom of the substrate and one of the film.", "interface_dipole_eV": "How far joining raises the film's levels against the substrate's, from where a common vacuum level puts them.", "standard_errors": "Rough allowances for tied endings, a field in a slab, charge in r²SCAN's bands or a semimetal's gap on the k-mesh. They aren't statistical, and leave out the method's own error."}, "search": ["the learned potential PET-MAD, with D3's dispersion, relaxed 32 placings of 2 pairs of endings, and has a work of separation of 0.66 J/m² for this one", "GeTe ends, before relaxing and in one cell of its face, in GeTe, GeTe at 2.1 Å", "BaTiO₃ ends, before relaxing and in one cell of its face, in TiO₂, BaO at 2.0 Å"], "other_endings": ["in the same DFT with BaTiO₃ ending in BaO, TiO₂ at 2.0 Å, which ranks 0.01 J/m² behind: valence offset −2.99 eV, conduction offset +0.01 eV, dipole −3.59 eV and work of separation 0.62 J/m², with a bare ionisation energy of 3.98 eV for BaTiO₃ and O–Ge nearest across (its joined cell's furthest atom, of Ge, moved 0.65 Å; less sure, for a field in a slab and charge in r²SCAN's own bands)", "another pair of endings ties with the first, in this ranking or in the potential's alone, so its values could have come first"], "bonding": "shortest distance across 1.88 Å (O–Ge, the film's atom first); contacts within 1.17 times their covalent radii and 0.7 Å of both atoms' shortest: O–Ge 2.0 per nm² at 1.88 Å, Ti–Ge 2.0 per nm² at 2.91 Å, Ti–Te 4.0 per nm² at 2.92–3.02 Å", "structure": {"cell_A": [[4.204, 0.0, 0.0], [0.0, 11.889, 0.0], [0.0, 0.0, 56.0]], "symbols": "Ge Te Ge Te Ge Te Ge Te Ge Te Ge Te Ge Te Ge Te Ge Te Ge Te Ge Te Ge Te Ge Te Ge Te Ge Te Ge Te Ge Te Ge Te Ge Te Ge Te Ge Te Ge Te Ba O Ti O O Ba O Ti O O Ba O Ti O O Ba O Ti O O Ba O Ti O O Ba O Ti O O Ba O Ti O O Ba O Ti O O Ba O Ti O O Ba O Ti O O Ba O Ti O O Ba O Ti O O Ba O Ti O O Ba O Ti O O Ba O Ti O O", "substrate_atoms": 44, "positions_from_the_learned_potential_A": [[0.0, 0.17, 7.57], [0.0, 2.89, 7.27], [2.11, 3.04, 9.16], [2.1, 11.82, 9.4], [0.0, 0.19, 11.69], [4.2, 2.92, 11.6], [2.1, 2.97, 13.64], [2.1, 0.0, 13.64], [0.0, 0.0, 15.74], [0.0, 2.97, 15.74], [2.1, 2.97, 17.84], [2.1, 0.0, 17.84], [0.0, 0.0, 19.94], [0.0, 2.97, 19.94], [2.1, 2.97, 22.05], [2.1, 0.0, 22.05], [0.0, 11.71, 24.0], [0.03, 3.03, 24.12], [2.06, 3.0, 26.42], [2.18, 0.07, 26.55], [0.08, 11.59, 28.31], [0.0, 3.03, 28.31], [0.0, 6.12, 7.57], [0.0, 8.83, 7.27], [2.11, 8.98, 9.16], [2.1, 5.88, 9.4], [0.0, 6.14, 11.69], [4.2, 8.86, 11.6], [2.1, 8.92, 13.64], [2.1, 5.94, 13.64], [0.0, 5.94, 15.74], [0.0, 8.92, 15.74], [2.1, 8.92, 17.84], [2.1, 5.94, 17.84], [0.0, 5.94, 19.94], [0.0, 8.92, 19.94], [2.1, 8.92, 22.05], [2.1, 5.94, 22.05], [0.01, 5.81, 24.25], [0.02, 8.95, 24.05], [2.07, 8.74, 26.3], [2.05, 5.98, 26.21], [4.14, 5.75, 28.81], [0.01, 8.89, 28.18], [2.72, 5.83, 48.67], [0.42, 7.83, 48.73], [0.64, 7.8, 46.85], [2.49, 7.81, 46.85], [0.47, 5.84, 46.82], [2.68, 5.82, 44.82], [0.45, 7.83, 44.83], [0.65, 7.75, 42.88], [2.47, 7.83, 42.88], [0.46, 5.87, 42.88], [2.68, 5.81, 40.91], [0.45, 7.84, 40.91], [0.65, 7.75, 38.94], [2.47, 7.83, 38.94], [0.46, 5.87, 38.94], [2.68, 5.81, 36.96], [0.45, 7.84, 36.97], [0.64, 7.76, 35.03], [2.45, 7.8, 34.98], [0.44, 5.87, 35.0], [2.65, 5.84, 32.9], [0.42, 7.75, 32.96], [0.65, 8.03, 31.1], [2.39, 7.85, 31.05], [0.34, 5.76, 30.61], [2.72, 9.79, 48.67], [0.42, 11.79, 48.73], [0.64, 11.76, 46.85], [2.49, 11.78, 46.85], [0.47, 9.81, 46.82], [2.68, 9.78, 44.82], [0.45, 11.8, 44.83], [0.65, 11.71, 42.88], [2.47, 11.79, 42.88], [0.46, 9.84, 42.88], [2.68, 9.77, 40.91], [0.45, 11.8, 40.91], [0.65, 11.71, 38.94], [2.47, 11.79, 38.94], [0.46, 9.84, 38.94], [2.68, 9.77, 36.96], [0.45, 11.8, 36.97], [0.65, 11.73, 35.05], [2.46, 11.77, 35.03], [0.46, 9.8, 34.99], [2.67, 9.8, 33.03], [0.44, 11.78, 33.09], [0.68, 11.81, 31.21], [2.42, 11.78, 31.14], [0.44, 9.84, 31.18], [2.72, 1.86, 48.67], [0.42, 3.86, 48.73], [0.64, 3.83, 46.85], [2.49, 3.85, 46.85], [0.47, 1.88, 46.82], [2.68, 1.85, 44.82], [0.45, 3.87, 44.83], [0.65, 3.78, 42.88], [2.47, 3.87, 42.88], [0.46, 1.91, 42.88], [2.68, 1.85, 40.91], [0.45, 3.87, 40.91], [0.65, 3.78, 38.94], [2.47, 3.87, 38.94], [0.46, 1.91, 38.94], [2.68, 1.85, 36.96], [0.45, 3.87, 36.97], [0.65, 3.83, 35.03], [2.45, 3.88, 34.99], [0.46, 1.92, 34.99], [2.68, 1.86, 33.06], [0.42, 3.94, 33.0], [0.66, 3.68, 31.14], [2.4, 3.79, 31.11], [0.44, 1.83, 31.22]], "relaxed_positions_A": [[0.0, 0.17, 7.57], [0.0, 2.89, 7.27], [2.11, 3.04, 9.16], [2.1, 11.82, 9.4], [0.0, 0.19, 11.69], [4.2, 2.92, 11.6], [2.1, 2.97, 13.64], [2.1, 0.0, 13.64], [0.0, 0.0, 15.74], [0.0, 2.97, 15.74], [2.1, 2.97, 17.84], [2.1, 0.0, 17.84], [0.0, 0.0, 19.94], [0.0, 2.97, 19.94], [2.1, 2.97, 22.05], [2.1, 0.0, 22.05], [-0.01, 11.7, 23.99], [0.01, 2.99, 24.15], [2.05, 2.99, 26.4], [2.2, 0.02, 26.53], [0.09, 11.52, 28.32], [0.01, 3.02, 28.31], [0.0, 6.12, 7.57], [0.0, 8.83, 7.27], [2.11, 8.98, 9.16], [2.1, 5.88, 9.4], [0.0, 6.14, 11.69], [4.2, 8.86, 11.6], [2.1, 8.92, 13.64], [2.1, 5.94, 13.64], [0.0, 5.94, 15.74], [0.0, 8.92, 15.74], [2.1, 8.92, 17.84], [2.1, 5.94, 17.84], [0.0, 5.94, 19.94], [0.0, 8.92, 19.94], [2.1, 8.92, 22.05], [2.1, 5.94, 22.05], [0.01, 5.78, 24.24], [0.01, 8.94, 24.09], [2.04, 8.71, 26.29], [2.04, 5.93, 26.29], [4.2, 5.75, 28.71], [-0.0, 8.82, 28.21], [2.7, 5.83, 48.61], [0.41, 7.83, 48.67], [0.63, 7.8, 46.79], [2.48, 7.82, 46.79], [0.46, 5.85, 46.77], [2.67, 5.82, 44.76], [0.43, 7.84, 44.77], [0.64, 7.75, 42.82], [2.46, 7.84, 42.82], [0.45, 5.88, 42.82], [2.66, 5.81, 40.85], [0.44, 7.84, 40.85], [0.64, 7.75, 38.88], [2.46, 7.84, 38.88], [0.45, 5.88, 38.88], [2.66, 5.81, 36.91], [0.44, 7.84, 36.91], [0.64, 7.77, 34.95], [2.44, 7.8, 34.93], [0.43, 5.86, 34.95], [2.64, 5.84, 32.84], [0.42, 7.74, 32.92], [0.65, 8.01, 31.04], [2.39, 7.85, 31.02], [0.36, 5.77, 30.56], [2.7, 9.79, 48.61], [0.41, 11.8, 48.67], [0.63, 11.76, 46.79], [2.48, 11.78, 46.79], [0.46, 9.81, 46.77], [2.67, 9.78, 44.76], [0.43, 11.8, 44.77], [0.64, 11.71, 42.82], [2.46, 11.8, 42.82], [0.45, 9.84, 42.82], [2.66, 9.78, 40.85], [0.44, 11.8, 40.85], [0.64, 11.71, 38.88], [2.46, 11.8, 38.88], [0.45, 9.84, 38.88], [2.66, 9.78, 36.91], [0.44, 11.8, 36.91], [0.65, 11.74, 34.97], [2.46, 11.78, 34.98], [0.45, 9.8, 34.94], [2.67, 9.81, 32.96], [0.44, 11.78, 33.04], [0.69, 11.82, 31.15], [2.43, 11.79, 31.09], [0.46, 9.84, 31.14], [2.7, 1.87, 48.61], [0.41, 3.87, 48.67], [0.63, 3.84, 46.79], [2.48, 3.85, 46.79], [0.46, 1.89, 46.77], [2.67, 1.86, 44.76], [0.43, 3.87, 44.77], [0.64, 3.79, 42.82], [2.46, 3.87, 42.82], [0.45, 1.91, 42.82], [2.66, 1.85, 40.85], [0.44, 3.88, 40.85], [0.64, 3.79, 38.88], [2.46, 3.87, 38.88], [0.45, 1.91, 38.88], [2.66, 1.85, 36.91], [0.44, 3.88, 36.91], [0.64, 3.84, 34.95], [2.45, 3.88, 34.94], [0.46, 1.92, 34.94], [2.67, 1.87, 32.98], [0.42, 3.96, 32.95], [0.66, 3.71, 31.07], [2.4, 3.81, 31.07], [0.46, 1.83, 31.18]], "largest_force_eV_per_A": 0.022}, "notes_on_the_results": {"warnings": ["The slab of BaTiO₃ carries a field, by which its levels are put 0.14 eV lower at the interface than in its middle. The values are less sure for that.", "In the slab of BaTiO₃, the elements' potentials have shifted from the bulk's by amounts that differ by 0.47 eV, and their mean places its edges.", "In r²SCAN's narrower gaps the two crystals' bands overlap, so charge that passes between them may make the offsets too small."]}, "run_times": ["structure search with the learned potential PET-MAD and D3 (119 atoms): 227 s on 16 vCPUs (AMD EPYC).", "r²SCAN+rVV10 potentials and edges of a bulk crystal in our DFT code, 2 runs (2 to 5 atoms): 3 to 7 s each on 16 vCPUs (AMD EPYC, Intel Xeon).", "HSE06 band edges of a bulk crystal in our DFT code, 2 runs (2 to 5 atoms): 5 to 14 s each on 16 vCPUs (AMD EPYC, Intel Xeon).", "r²SCAN+rVV10 relaxation of a slab in our DFT code (119 atoms): 1,660 s on 16 vCPUs (Intel Xeon).", "r²SCAN+rVV10 single point of a slab in our DFT code (119 atoms): 2,066 s on 16 vCPUs (Intel Xeon).", "r²SCAN+rVV10 relaxation of a slab in our DFT code, 4 runs (44 to 119 atoms): 38 to 705 s each on 16 vCPUs (AMD EPYC, Intel Xeon).", "r²SCAN+rVV10 single point of a slab in our DFT code, 4 runs (44 to 119 atoms): 28 to 190 s each on 16 vCPUs (AMD EPYC, Intel Xeon)."]}